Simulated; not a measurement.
{"material": "amorphous Si₄₅La₃₂Y₁₂Al₁₁ oxide", "family": "silicate, aluminate and oxynitride glasses", "design": {"Al": 11, "Mg": 0, "Sr": 0, "La": 32, "Y": 12, "Sc": 0, "Ta": 0, "Ti": 0, "nitrogen": 0}, "nominal_atomic_percent": {"Si": 16.51, "La": 11.74, "Y": 4.4, "Al": 4.04, "O": 63.3}, "method": "One small cell of this glass, which a learned potential quenched from the melt. r²SCAN in the DFT code relaxed the atoms without spin, in a cell whose volume the potential had set, and HSE06 was run on the result. A gap lies between a cell's highest filled and lowest empty levels at Γ, so tail and defect states count. The formation energy is from the elements' crystals and O₂ and N₂ molecules, with no correction. The quench is many orders of magnitude faster than any real melt's, and the glass has no hydrogen or pores, so a deposited film may be denser or lighter. This composition may crystallise or unmix when it is really melted.", "check_against_measurements": "None of these values has been checked against measurements.", "atoms_in_the_cell": {"Al": 3, "La": 9, "O": 50, "Si": 13, "Y": 4}, "shows_crystalline_order": false, "formation_energy_ev_per_atom": -3.34, "r2scan_gap_ev": 4.491, "hse06_gap_ev": 5.666, "relaxation": {"converged": true, "steps": 7, "energy_change_ev": -0.101, "largest_force_left_ev_per_angstrom": 0.05}, "structure_from_the_learned_potential": {"cubic_cell_side_angstrom": 10.433, "positions_angstrom": {"Al": [[9.763, 2.4, 4.758], [8.921, 4.226, 10.005], [0.098, 7.261, 0.011]], "La": [[7.496, 2.09, 1.69], [7.871, 6.918, 3.966], [2.031, 10.395, 4.906], [3.774, 6.906, 9.637], [4.452, 4.658, 3.567], [0.903, 1.27, 0.51], [8.896, 10.129, 6.817], [3.478, 7.258, 5.904], [3.715, 3.459, 7.127]], "O": [[2.251, 3.322, 1.141], [3.465, 7.817, 1.429], [2.345, 8.117, 3.821], [6.177, 6.427, 10.116], [2.838, 4.827, 9.404], [0.891, 7.11, 1.55], [6.499, 3.917, 6.852], [3.78, 0.624, 3.309], [8.908, 3.603, 5.735], [2.512, 5.684, 2.745], [0.137, 1.421, 6.005], [3.236, 0.213, 0.247], [1.764, 8.977, 6.824], [10.177, 9.555, 4.793], [7.504, 8.986, 5.212], [7.263, 4.115, 0.317], [8.815, 9.105, 2.63], [0.692, 0.158, 2.588], [4.919, 0.53, 8.522], [2.542, 1.361, 6.887], [4.015, 2.598, 9.678], [0.578, 3.303, 3.949], [1.206, 3.503, 7.246], [4.421, 2.562, 5.046], [1.339, 7.709, 9.263], [9.519, 5.874, 10.05], [5.652, 0.985, 0.647], [9.766, 3.29, 0.829], [5.351, 8.532, 3.793], [8.978, 1.232, 3.68], [5.513, 2.71, 2.784], [6.891, 9.201, 8.097], [6.507, 5.68, 2.329], [7.713, 1.602, 6.974], [1.299, 6.537, 6.897], [4.824, 5.766, 7.486], [7.515, 6.371, 7.036], [2.951, 5.032, 5.432], [8.667, 3.674, 8.4], [5.113, 9.833, 6.102], [0.441, 1.206, 8.638], [4.637, 4.658, 0.85], [9.175, 8.383, 0.079], [8.795, 0.431, 0.737], [4.351, 8.389, 8.024], [6.764, 8.961, 1.057], [6.217, 0.598, 4.037], [9.835, 5.804, 3.869], [9.725, 8.144, 7.774], [5.847, 5.898, 5.097]], "Si": [[6.077, 9.56, 4.786], [6.212, 5.268, 0.801], [3.367, 3.846, 0.115], [6.211, 5.531, 6.658], [7.977, 3.17, 7.05], [4.455, 1.037, 10.002], [1.067, 1.889, 7.318], [5.364, 9.612, 7.739], [0.895, 7.9, 7.669], [8.309, 9.351, 1.061], [9.772, 10.213, 3.396], [4.931, 1.632, 3.854], [2.282, 7.275, 2.434]], "Y": [[4.757, 9.574, 1.855], [7.834, 7.371, 8.912], [0.663, 4.928, 5.614], [0.537, 4.647, 2.243]]}}, "structure_relaxed_by_dft": {"cubic_cell_side_angstrom": 10.433, "positions_angstrom": {"Al": [[9.774, 2.412, 4.735], [8.943, 4.23, 10.0], [0.082, 7.292, 0.033]], "La": [[7.499, 2.104, 1.646], [7.84, 6.946, 3.98], [2.032, 10.388, 4.914], [3.741, 6.877, 9.63], [4.439, 4.65, 3.537], [0.913, 1.256, 0.483], [8.965, 10.131, 6.841], [3.507, 7.251, 5.898], [3.676, 3.46, 7.115]], "O": [[2.263, 3.28, 1.151], [3.456, 7.81, 1.416], [2.37, 8.098, 3.827], [6.162, 6.436, 10.114], [2.813, 4.798, 9.416], [0.861, 7.151, 1.583], [6.493, 3.894, 6.844], [3.806, 0.614, 3.315], [8.92, 3.609, 5.725], [2.492, 5.684, 2.71], [0.142, 1.416, 5.97], [3.245, 0.194, 0.224], [1.693, 9.0, 6.838], [10.193, 9.564, 4.776], [7.524, 9.005, 5.245], [7.271, 4.129, 0.309], [8.819, 9.119, 2.618], [0.706, 0.162, 2.578], [4.946, 0.525, 8.525], [2.528, 1.363, 6.875], [4.008, 2.577, 9.664], [0.579, 3.356, 3.961], [1.194, 3.499, 7.224], [4.387, 2.589, 5.022], [1.337, 7.755, 9.306], [9.526, 5.879, 10.097], [5.656, 0.973, 0.648], [9.762, 3.282, 0.832], [5.376, 8.544, 3.823], [8.995, 1.254, 3.637], [5.542, 2.705, 2.797], [6.922, 9.208, 8.102], [6.492, 5.684, 2.32], [7.759, 1.594, 6.978], [1.414, 6.52, 6.991], [4.799, 5.735, 7.478], [7.489, 6.344, 7.016], [2.924, 5.043, 5.408], [8.682, 3.714, 8.381], [5.12, 9.804, 6.13], [0.411, 1.212, 8.603], [4.637, 4.638, 0.84], [9.16, 8.415, 0.059], [8.782, 0.446, 0.722], [4.385, 8.374, 8.062], [6.759, 8.97, 1.063], [6.232, 0.62, 4.093], [9.795, 5.827, 3.868], [9.719, 8.045, 7.763], [5.808, 5.868, 5.098]], "Si": [[6.097, 9.58, 4.822], [6.207, 5.27, 0.789], [3.369, 3.812, 0.114], [6.186, 5.498, 6.653], [7.983, 3.168, 7.035], [4.464, 1.022, 9.997], [1.05, 1.887, 7.29], [5.389, 9.601, 7.761], [0.9, 7.884, 7.704], [8.299, 9.368, 1.055], [9.78, 10.223, 3.378], [4.943, 1.634, 3.862], [2.278, 7.28, 2.43]], "Y": [[4.756, 9.559, 1.871], [7.817, 7.354, 8.888], [0.626, 4.968, 5.651], [0.52, 4.681, 2.258]]}}, "run_times": ["a learned potential's quench at 7 K/ps in LAMMPS, 4 melts to a run, 4 runs (398 to 403 atoms): 2,871 to 3,897 s each on 4 vCPUs (AMD EPYC).", "a learned potential's quench of 6 small cells in LAMMPS (79 atoms): 183 s on 4 vCPUs (AMD EPYC).", "r²SCAN relaxation, 6 runs (79 atoms): 51 to 98 s each on 16 vCPUs (Intel Xeon).", "r²SCAN single point, 6 runs (79 atoms): 8 to 21 s each on 16 vCPUs (Intel Xeon).", "HSE06 single point, 6 runs (79 atoms): 19 to 41 s each on 16 vCPUs (Intel Xeon)."]}